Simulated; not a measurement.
{"subject": "Diffusion of Si along the Σ17 (530)[001] symmetric tilt boundary of W (bcc)", "series": ["Solutes and the host's own atoms diffusing along the Σ17 (530)[001] symmetric tilt boundary of W (bcc), in which the moving element changes", "Diffusion of Si along grain boundaries of W (bcc), in which the boundary changes", "Diffusion of Si along the Σ17 (530)[001] symmetric tilt boundary of metals, in which the host changes"], "method": "Plane-wave PAW r²SCAN, at a cutoff of 330 eV, with no spin–orbit coupling, zero-point energy, tunnelling or entropy. The periodic cell has 144 sites and one defect, 9.5 Å from its images. Its size is fixed, as are the atoms at its second boundary, 13.3 Å away. The perfect crystal's cell has 128 sites, and meshes that are about as dense. A learned potential proposed the defect's forms and the hops between them, some of several atoms at once, within about 4.5 Å of the boundary. An optimiser of ours then relaxed on r²SCAN's forces the forms that might be lowest, and the forms and saddles of the lowest routes, aiming at 0.03 eV/Å, on 4 k-points and with a Gaussian smearing of 0.25 eV. Those runs had no spin. It passed by those of the host's hops that the potential, corrected by the case's DFT results, put about 0.3 eV or more under their route's top. Hops in which atoms pass from site to site in a ring round the cell were left out. Each relaxed hop was traced from end to end, in steps that move no atom by more than about 1 Å, so a short one may have no points but its ends and its top. No frequencies were calculated. Each energy is a single point on 25 k-points, with a search for lower electronic states, extrapolated from a smearing of 0.15 eV. There the program solves a few k-points and interpolates to the rest, and the search's trials take a coarser mesh. The other methods are such single points on r²SCAN's deciding structures, on 25 k-points, scaled to their own volume of W: PBEsol (330 eV, lengths × 0.9952) and RPBE (330 eV, lengths × 1.0091). Lengths, charges and moments are r²SCAN's. A route is a chain of hops that carries Si on without end, at least partly along the named direction, and its migration barrier is its highest point over that defect's lowest form. A guest and its vacancy or extra atom travel together, within about half the cell's width, so routes on which they part are left out. Each activation energy counts from the lowest state in its own cell, so where the boundary binds the mover it can have a higher one than the crystal and still carry more. An activation energy adds the cost of forming that defect from the lowest state of Si in the same cell, with the host's atoms taken from or given to the perfect crystal.", "known_errors": "In random cases without a gap, a second search, twice as hard and on another potential, changed the easiest direction's value by 0.03 eV on average (2% of the mean value), and by over 0.1 eV in 4 of 32, and the other direction's by 0.02 eV on average (1% of the mean value), and by over 0.1 eV in 3 of 32. In tests, mostly of metals' grain boundaries, a new search in a cell of about twice the area changed the easiest direction's value by 0.15 eV on average (8% of the mean value), and by over 0.1 eV in 7 of 12, and the other direction's by 0.13 eV on average (6% of the mean value), and by over 0.1 eV in 3 of 11. One ordered boundary or interface at 0 K isn't a real one, which is more disordered and has many routes.", "lab_check": "This sort missed its lab check, of activation energies in metals. Differences between guests in one metal were off by 0.41 eV, or 148% of their measured size. Differences between metals' self-diffusion were off by 0.50 eV, or 54% of their measured size. Most guests' measurements are of the triple product, which includes segregation, and were compared with the route's top over the guest in the perfect crystal. The median of three of our higher-energy boundaries stood for a polycrystal. Each was taken in its easiest direction, though a real polycrystal needs the harder ones too.", "clean_boundary": {"method": "r²SCAN", "crystal": "bcc", "sigma": 17, "disorientation_deg": 28.07, "energy_J_m2": 2.791, "excess_volume_A": 0.29, "work_of_separation_J_m2": 5.08, "roomiest_hole_radius_A": 2.07, "roomiest_hole_radius_in_the_bulk_A": 1.77, "repeat_in_coincidence_cells": 1, "found_by": "A search of 1,990 trials on interatomic potentials, ranked by the learned PET-MAD, varied the grains' slide, the boundary's number of atoms and its repeat, at the crystal's composition. r²SCAN relaxed the lowest candidates, and this is the lowest of those that ended soundly, or the simplest that ties with it. Another form lies within 3% of its energy."}, "doubts": ["Some of these results are doubtful; see the notes after them."], "in_the_perfect_crystal": [{"defect": "Si on a site", "searched": {"PET-MAD": {"starts": 5, "forms": 1}, "r²SCAN": {"forms": 1}}, "forms": [{"form": "A", "Si": {"neighbours_A": {"W": [2.75, 2.75, 2.75, 2.75, 2.75, 2.75, 2.75, 2.75, 3.14, 3.14, 3.14, 3.14, 3.14, 3.14]}, "next_atom_beyond_those_A": 4.48, "Voronoi_volume_A3": 15.9, "from_the_nearest_W_site_A": 0.0, "Bader_charge_e": -0.4}, "over_the_lowest_form_eV": {"r²SCAN": 0.0}}], "lowest_form_over_the_lowest_state_of_Si_here_eV": {"r²SCAN": 0.0, "PBEsol": 0.0, "RPBE": 0.0}}, {"defect": "Si in place of W, with one W vacancy", "searched": {"PET-MAD": {"starts": 25, "forms": 5, "paths": 8}, "r²SCAN": {"forms": 2, "paths": 2}}, "forms": [{"form": "A", "Si": {"neighbours_A": {"W": [2.7, 2.7, 2.7, 2.8, 2.8, 2.8, 2.91, 3.01, 3.01, 3.01, 3.26, 3.26, 3.26]}, "next_atom_beyond_those_A": 4.3, "Voronoi_volume_A3": 17.7, "from_the_nearest_W_site_A": 0.19, "Bader_charge_e": -0.38}, "emptiest_W_site_before_it_was_emptied": {"neighbours_A": {"W": [2.74, 2.74, 2.74, 2.74, 2.74, 2.74, 2.74, 2.74, 3.17, 3.17, 3.17, 3.17, 3.17, 3.17]}, "next_atom_beyond_those_A": 4.48, "Voronoi_volume_A3": 15.9}, "nearest_atom_to_that_site_now_A": 2.56, "Si_to_that_A": 2.56, "over_the_lowest_form_eV": {"r²SCAN": 0.0}}, {"form": "B", "Si": {"neighbours_A": {"W": [2.72, 2.72, 2.72, 2.72, 2.77, 2.77, 2.77, 2.77, 3.13, 3.13, 3.13, 3.13, 3.18]}, "next_atom_beyond_those_A": 4.43, "Voronoi_volume_A3": 16.1, "from_the_nearest_W_site_A": 0.04, "Bader_charge_e": -0.48}, "emptiest_W_site_before_it_was_emptied": {"neighbours_A": {"W": [2.74, 2.74, 2.74, 2.74, 2.74, 2.74, 2.74, 2.74, 3.17, 3.17, 3.17, 3.17, 3.17, 3.17]}, "next_atom_beyond_those_A": 4.48, "Voronoi_volume_A3": 15.9}, "nearest_atom_to_that_site_now_A": 2.71, "Si_to_that_A": 3.13, "over_the_lowest_form_eV": {"r²SCAN": 0.31}}], "lowest_form_over_the_lowest_state_of_Si_here_eV": {"r²SCAN": 3.23, "PBEsol": 3.13, "RPBE": 2.9}, "main_hops": [{"hop": 1, "between_forms": ["A", "A"], "atoms_that_move_A": [["Si", 2.37]], "Si_at_the_top": {"neighbours_A": {"W": [2.62, 2.62, 2.62, 2.62, 2.62, 2.62]}, "next_atom_beyond_those_A": 3.43, "Voronoi_volume_A3": 19.1, "Bader_charge_e": -0.27}, "top_over_its_two_ends_eV": {"r²SCAN": [0.36, 0.36]}, "top_over_the_lowest_form_eV": {"r²SCAN": 0.36}}, {"hop": 2, "between_forms": ["A", "B"], "atoms_that_move_A": [["W", 2.68]], "W_at_the_top": {"neighbours_A": {"W": [2.64, 2.64, 2.7, 2.72, 2.72], "Si": [2.65]}, "next_atom_beyond_those_A": 3.22, "Voronoi_volume_A3": 19.4, "Bader_charge_e": 0.14}, "top_over_its_two_ends_eV": {"r²SCAN": [2.02, 1.71]}, "top_over_the_lowest_form_eV": {"r²SCAN": 2.02}}], "lowest_route_in_any_direction": {"hops_in_a_repeat": 5, "repeat_A": 2.74, "highest_hop": 2, "migration_barrier_eV": {"r²SCAN": 2.02, "PBEsol": 1.84, "RPBE": 1.79}}}, {"defect": "Si as an interstitial, or on a site beside an interstitial W atom", "not_calculated": "The learned potential put this defect's forms, and any routes that it found, over 1 eV above another's."}], "at_the_boundary": [{"defect": "Si on a site", "searched": {"PET-MAD": {"starts": 24, "forms": 8}, "r²SCAN": {"forms": 2}}, "forms": [{"form": "A", "Si": {"height_A": 0.58, "neighbours_A": {"W": [2.44, 2.47, 2.65, 2.7, 2.83, 2.87, 2.93, 2.97, 3.02]}, "next_atom_beyond_those_A": 3.15, "Voronoi_volume_A3": 16.0, "from_the_nearest_W_site_A": 0.1, "Bader_charge_e": -0.45}, "over_the_lowest_form_eV": {"r²SCAN": 0.0}}], "lowest_form_over_the_lowest_state_of_Si_here_eV": {"r²SCAN": 0.07, "PBEsol": 0.0, "RPBE": 0.06}}, {"defect": "Si in place of W, with one W vacancy", "searched": {"PET-MAD": {"starts": 282, "forms": 284, "paths": 1136}, "r²SCAN": {"forms": 22, "paths": 16, "further_tops_looked_at": 36}}, "forms": [{"form": "A", "Si": {"height_A": 0.64, "neighbours_A": {"W": [2.41, 2.42, 2.63, 2.64, 2.75, 2.88, 2.92, 2.94, 2.96, 3.01]}, "next_atom_beyond_those_A": 3.2, "Voronoi_volume_A3": 15.4, "from_the_nearest_W_site_A": 0.2, "Bader_charge_e": -0.48}, "emptiest_W_site_before_it_was_emptied": {"height_A": 0.55, "neighbours_A": {"W": [2.49, 2.55, 2.72, 2.77, 2.8, 2.82, 2.91, 2.97, 3.12, 3.17, 3.17, 3.26]}, "next_atom_beyond_those_A": 3.64, "Voronoi_volume_A3": 16.5}, "nearest_atom_to_that_site_now_A": 2.02, "Si_to_that_A": 3.25, "over_the_lowest_form_eV": {"r²SCAN": 0.0}}, {"form": "B", "Si": {"height_A": 0.55, "neighbours_A": {"W": [2.4, 2.44, 2.57, 2.67, 2.79, 2.86, 2.93, 2.96, 2.98, 3.05, 3.11]}, "next_atom_beyond_those_A": 3.89, "Voronoi_volume_A3": 15.4, "from_the_nearest_W_site_A": 0.24, "Bader_charge_e": -0.47}, "emptiest_W_site_before_it_was_emptied": {"height_A": 0.55, "neighbours_A": {"W": [2.49, 2.55, 2.72, 2.77, 2.8, 2.82, 2.91, 2.97, 3.12, 3.17, 3.17, 3.26]}, "next_atom_beyond_those_A": 3.64, "Voronoi_volume_A3": 16.5}, "nearest_atom_to_that_site_now_A": 2.1, "Si_to_that_A": 3.31, "over_the_lowest_form_eV": {"r²SCAN": 0.01}}, {"form": "C", "Si": {"height_A": 1.82, "neighbours_A": {"W": [2.4, 2.44, 2.58, 2.71, 2.71, 2.73, 2.88, 2.89, 2.94]}, "next_atom_beyond_those_A": 3.1, "Voronoi_volume_A3": 15.1, "from_the_nearest_W_site_A": 0.26, "Bader_charge_e": -0.51}, "emptiest_W_site_before_it_was_emptied": {"height_A": 1.62, "neighbours_A": {"W": [2.49, 2.6, 2.68, 2.7, 2.75, 2.75, 2.91, 3.08, 3.09, 3.12, 3.17, 3.17]}, "next_atom_beyond_those_A": 3.37, "Voronoi_volume_A3": 15.9}, "nearest_atom_to_that_site_now_A": 1.92, "Si_to_that_A": 3.34, "over_the_lowest_form_eV": {"r²SCAN": 0.14}}, {"form": "D", "Si": {"height_A": 0.14, "neighbours_A": {"W": [2.5, 2.52, 2.56, 2.58, 2.61, 2.67, 2.67, 2.7, 2.93]}, "next_atom_beyond_those_A": 3.14, "Voronoi_volume_A3": 14.5, "from_the_nearest_W_site_A": 1.27, "Bader_charge_e": -0.57}, "emptiest_W_site_before_it_was_emptied": {"height_A": 0.55, "neighbours_A": {"W": [2.49, 2.55, 2.72, 2.77, 2.8, 2.82, 2.91, 2.97, 3.12, 3.17, 3.17, 3.26]}, "next_atom_beyond_those_A": 3.64, "Voronoi_volume_A3": 16.5}, "nearest_atom_to_that_site_now_A": 2.0, "Si_to_that_A": 4.79, "host_atoms_well_off_their_sites": 1, "over_the_lowest_form_eV": {"r²SCAN": 0.21}}, {"form": "E", "Si": {"height_A": 0.94, "neighbours_A": {"W": [2.63, 2.66, 2.68, 2.69, 2.72, 2.74, 2.85, 2.9, 2.99, 3.26]}, "next_atom_beyond_those_A": 3.56, "Voronoi_volume_A3": 17.5, "from_the_nearest_W_site_A": 0.45, "Bader_charge_e": -0.51}, "emptiest_W_site_before_it_was_emptied": {"height_A": 0.55, "neighbours_A": {"W": [2.49, 2.55, 2.72, 2.77, 2.8, 2.82, 2.91, 2.97, 3.12, 3.17, 3.17, 3.26]}, "next_atom_beyond_those_A": 3.64, "Voronoi_volume_A3": 16.5}, "nearest_atom_to_that_site_now_A": 2.11, "Si_to_that_A": 2.56, "host_atoms_well_off_their_sites": 1, "over_the_lowest_form_eV": {"r²SCAN": 0.82}}, {"form": "F", "Si": {"height_A": 0.05, "neighbours_A": {"W": [2.56, 2.59, 2.61, 2.69, 2.69, 2.73, 2.75, 2.76, 3.01, 3.04, 3.24]}, "next_atom_beyond_those_A": 3.97, "Voronoi_volume_A3": 15.7, "from_the_nearest_W_site_A": 1.06, "Bader_charge_e": -0.53}, "emptiest_W_site_before_it_was_emptied": {"height_A": 1.62, "neighbours_A": {"W": [2.49, 2.6, 2.68, 2.7, 2.75, 2.75, 2.91, 3.08, 3.09, 3.12, 3.17, 3.17]}, "next_atom_beyond_those_A": 3.37, "Voronoi_volume_A3": 15.9}, "nearest_atom_to_that_site_now_A": 2.06, "Si_to_that_A": 3.69, "host_atoms_well_off_their_sites": 1, "over_the_lowest_form_eV": {"r²SCAN": 1.53}}], "lowest_form_over_the_lowest_state_of_Si_here_eV": {"r²SCAN": 1.15, "PBEsol": 1.12, "RPBE": 1.06}, "main_hops": [{"hop": 1, "between_forms": ["E", "D"], "atoms_that_move_A": [["W", 2.37], ["W", 2.19], ["Si", 1.68], ["W", 0.91]], "Si_at_the_top": {"height_A": 0.1, "neighbours_A": {"W": [2.56, 2.58, 2.58, 2.58, 2.7, 2.72, 2.76, 2.82, 3.0, 3.12, 3.29]}, "next_atom_beyond_those_A": 3.82, "Voronoi_volume_A3": 15.9, "Bader_charge_e": -0.5}, "top_over_its_two_ends_eV": {"r²SCAN": [1.15, 1.76]}, "top_over_the_lowest_form_eV": {"r²SCAN": 1.97}}, {"hop": 2, "between_forms": ["D", "F"], "atoms_that_move_A": [["W", 2.53], ["W", 2.31]], "W_at_the_top": {"height_A": 0.98, "neighbours_A": {"W": [2.59, 2.62, 2.68, 2.77, 2.86, 2.89, 3.02]}, "next_atom_beyond_those_A": 3.29, "Voronoi_volume_A3": 19.3, "Bader_charge_e": 0.1}, "top_over_its_two_ends_eV": {"r²SCAN": [2.02, 0.69]}, "top_over_the_lowest_form_eV": {"r²SCAN": 2.23}}], "lowest_route_along_[001]": {"hops_in_a_repeat": 9, "repeat_A": {"[001]": 3.17, "[3-50]": 0.0}, "highest_hop": 1, "migration_barrier_eV": {"r²SCAN": 1.97, "PBEsol": 1.93, "RPBE": 1.8}}, "lowest_route_along_[3-50]": {"hops_in_a_repeat": 14, "repeat_A": {"[001]": 1.58, "[3-50]": 9.24}, "highest_hop": 2, "migration_barrier_eV": {"r²SCAN": 2.23, "PBEsol": 2.03, "RPBE": 1.93}}}, {"defect": "Si as an interstitial, or on a site beside an interstitial W atom", "searched": {"PET-MAD": {"starts": 205, "forms": 66, "paths": 805}, "r²SCAN": {"forms": 8, "paths": 8, "further_tops_looked_at": 29}}, "forms": [{"form": "A", "Si": {"height_A": 0.52, "neighbours_A": {"W": [2.32, 2.34, 2.49, 2.5, 2.57, 2.59, 2.62, 2.66]}, "next_atom_beyond_those_A": 3.08, "Voronoi_volume_A3": 13.0, "from_the_nearest_W_site_A": 1.71, "Bader_charge_e": -0.44}, "over_the_lowest_form_eV": {"r²SCAN": 0.0}}, {"form": "B", "Si": {"height_A": 1.42, "neighbours_A": {"W": [2.31, 2.39, 2.44, 2.58, 2.62, 2.66, 2.7, 2.71, 2.72]}, "next_atom_beyond_those_A": 3.37, "Voronoi_volume_A3": 13.4, "from_the_nearest_W_site_A": 1.09, "Bader_charge_e": -0.4}, "W_atom_farthest_off_a_site": {"height_A": 0.19, "neighbours_A": {"Si": [2.31], "W": [2.49, 2.68, 2.71, 2.71, 2.82, 2.82, 2.92, 2.96]}, "next_atom_beyond_those_A": 3.01, "Voronoi_volume_A3": 15.0, "from_the_nearest_W_site_A": 1.3}, "Si_to_that_A": 2.31, "host_atoms_well_off_their_sites": 1, "over_the_lowest_form_eV": {"r²SCAN": 0.3}}, {"form": "C", "Si": {"height_A": 0.37, "neighbours_A": {"W": [2.42, 2.49, 2.61, 2.66, 2.66, 2.74, 2.85, 2.87]}, "next_atom_beyond_those_A": 3.35, "Voronoi_volume_A3": 16.1, "from_the_nearest_W_site_A": 0.55, "Bader_charge_e": -0.45}, "W_atom_farthest_off_a_site": {"height_A": 0.2, "neighbours_A": {"W": [2.37, 2.46, 2.62, 2.71, 2.82, 2.87, 3.0], "Si": [2.61]}, "next_atom_beyond_those_A": 3.02, "Voronoi_volume_A3": 15.4, "from_the_nearest_W_site_A": 1.4}, "Si_to_that_A": 2.61, "host_atoms_well_off_their_sites": 2, "over_the_lowest_form_eV": {"r²SCAN": 1.52}}, {"form": "D", "Si": {"height_A": 0.35, "neighbours_A": {"W": [2.45, 2.45, 2.63, 2.64, 2.68, 2.69, 2.69, 2.81]}, "next_atom_beyond_those_A": 3.06, "Voronoi_volume_A3": 15.2, "from_the_nearest_W_site_A": 0.91, "Bader_charge_e": -0.57}, "W_atom_farthest_off_a_site": {"height_A": 0.59, "neighbours_A": {"W": [2.42, 2.53, 2.56, 2.59, 2.6, 2.7], "Si": [2.45]}, "next_atom_beyond_those_A": 3.12, "Voronoi_volume_A3": 14.9, "from_the_nearest_W_site_A": 1.55}, "Si_to_that_A": 2.45, "host_atoms_well_off_their_sites": 2, "over_the_lowest_form_eV": {"r²SCAN": 2.63}}, {"form": "E", "Si": {"height_A": 0.06, "neighbours_A": {"W": [2.45, 2.46, 2.46, 2.55, 2.57, 2.62, 2.7, 2.73, 2.87]}, "next_atom_beyond_those_A": 3.64, "Voronoi_volume_A3": 14.2, "from_the_nearest_W_site_A": 1.02, "Bader_charge_e": -0.52}, "W_atom_farthest_off_a_site": {"height_A": 0.58, "neighbours_A": {"W": [2.43, 2.48, 2.53, 2.66, 2.73, 2.9, 2.94], "Si": [2.46]}, "next_atom_beyond_those_A": 3.21, "Voronoi_volume_A3": 15.2, "from_the_nearest_W_site_A": 1.51}, "Si_to_that_A": 2.46, "host_atoms_well_off_their_sites": 4, "over_the_lowest_form_eV": {"r²SCAN": 3.01}}], "lowest_form_over_the_lowest_state_of_Si_here_eV": {"r²SCAN": 0.0, "PBEsol": 0.03, "RPBE": 0.0}, "main_hops": [{"hop": 1, "between_forms": ["C", "one that isn't listed"], "atoms_that_move_A": [["W", 2.01], ["W", 1.02], ["Si", 0.99], ["W", 0.94]], "Si_at_the_top": {"height_A": 0.45, "neighbours_A": {"W": [2.39, 2.43, 2.53, 2.53, 2.62, 2.67, 2.73]}, "next_atom_beyond_those_A": 3.21, "Voronoi_volume_A3": 15.3, "Bader_charge_e": -0.52}, "top_over_the_lowest_form_eV": {"r²SCAN": 2.19}}, {"hop": 2, "between_forms": ["A", "C"], "atoms_that_move_A": [["W", 2.27], ["Si", 2.04], ["W", 1.08]], "Si_at_the_top": {"height_A": 0.36, "neighbours_A": {"W": [2.38, 2.42, 2.47, 2.48, 2.65, 2.68, 2.68, 2.88, 3.11]}, "next_atom_beyond_those_A": 3.56, "Voronoi_volume_A3": 14.4, "Bader_charge_e": -0.53}, "top_over_its_two_ends_eV": {"r²SCAN": [2.19, 0.67]}, "top_over_the_lowest_form_eV": {"r²SCAN": 2.19}}, {"hop": 3, "between_forms": ["B", "D"], "atoms_that_move_A": [["Si", 2.3], ["W", 1.99]], "Si_at_the_top": {"height_A": 0.89, "neighbours_A": {"W": [2.35, 2.44, 2.58, 2.59, 2.59, 2.71]}, "next_atom_beyond_those_A": 3.07, "Voronoi_volume_A3": 15.8, "Bader_charge_e": -0.39}, "top_over_its_two_ends_eV": {"r²SCAN": [2.67, 0.34]}, "top_over_the_lowest_form_eV": {"r²SCAN": 2.97}}, {"hop": 4, "between_forms": ["one that isn't listed", "E"], "atoms_that_move_A": [["W", 1.04], ["W", 1.01], ["W", 0.99], ["W", 0.94]], "W_at_the_top": {"height_A": 0.58, "neighbours_A": {"W": [2.54, 2.56, 2.56, 2.75, 2.84, 2.92, 2.93, 2.95, 3.08]}, "next_atom_beyond_those_A": 3.34, "Voronoi_volume_A3": 17.4, "Bader_charge_e": -0.01}, "top_over_the_lowest_form_eV": {"r²SCAN": 3.22}}, {"hop": 5, "between_forms": ["E", "C"], "atoms_that_move_A": [["W", 1.76], ["W", 1.6], ["W", 0.86]], "W_at_the_top": {"height_A": 0.91, "neighbours_A": {"W": [2.49, 2.49, 2.57, 2.65, 2.75, 2.98, 3.03]}, "next_atom_beyond_those_A": 3.15, "Voronoi_volume_A3": 17.6, "Bader_charge_e": 0.03}, "top_over_its_two_ends_eV": {"r²SCAN": [0.28, 1.77]}, "top_over_the_lowest_form_eV": {"r²SCAN": 3.29}}], "lowest_route_along_[001]": {"hops_in_a_repeat": 3, "repeat_A": {"[001]": 3.17, "[3-50]": 0.0}, "highest_hop": 2, "migration_barrier_eV": {"r²SCAN": 2.19, "PBEsol": 2.03, "RPBE": 1.95}}, "lowest_route_along_[3-50]": {"hops_in_a_repeat": 14, "repeat_A": {"[001]": 4.75, "[3-50]": 9.24}, "highest_hop": 5, "migration_barrier_eV": {"r²SCAN": 3.29, "PBEsol": 3.17, "RPBE": 3.03}}}], "result": {"in the perfect crystal": {"carried_in_r²SCAN_by": "Si in place of W, with one W vacancy", "activation_energy_eV": {"r²SCAN": 5.25, "PBEsol": 4.98, "RPBE": 4.69}}, "along [001]": {"carried_in_r²SCAN_by": "Si as an interstitial, or on a site beside an interstitial W atom", "activation_energy_eV": {"r²SCAN": 2.19, "PBEsol": 2.05, "RPBE": 1.95}}, "along [3-50]": {"carried_in_r²SCAN_by": "Si as an interstitial, or on a site beside an interstitial W atom", "activation_energy_eV": {"r²SCAN": 3.29, "PBEsol": 3.15, "RPBE": 2.99}}, "segregation_energy_eV_negative_if_bound": {"r²SCAN": -1.31, "PBEsol": -1.05, "RPBE": -1.17}, "easiest_top_over_the_lowest_state_in_the_perfect_crystal_eV": {"r²SCAN": 0.88, "PBEsol": 1.0, "RPBE": 0.78}, "easiest_direction_less_the_perfect_crystal_eV": {"r²SCAN": -3.06, "PBEsol": -2.93, "RPBE": -2.74}, "agreement": "The methods agree on the sign. In r²SCAN, PBEsol and RPBE the activation energy is lower along the boundary. They span 0.32 eV, or 10% of the largest.", "with_the_segregation_energy_counted": {"about": "That difference plus the segregation energy is the change in the activation energy of the flux of Si, while it's dilute and in equilibrium with the perfect crystal. A strongly bound one soon fills its sites, and then gains less.", "easiest_direction_less_the_perfect_crystal_eV": {"r²SCAN": -4.38, "PBEsol": -3.98, "RPBE": -3.91}, "agreement": "The methods agree on the sign. In r²SCAN, PBEsol and RPBE that flux has a lower activation energy along the boundary. They span 0.47 eV, or 11% of the largest."}, "log10_rates": {"about": "The common logarithm of (kT/h) exp(−E/kT), per second, with that activation energy as E. The prefactor is assumed, and entropies and correlation are left out, so it may be off by a few powers of ten.", "at_100_C": {"easiest direction": {"r²SCAN": -16.7, "PBEsol": -14.8, "RPBE": -13.4, "spread": 3.3}, "perfect crystal": {"r²SCAN": -58.0, "PBEsol": -54.4, "RPBE": -50.5, "spread": 7.5}}, "at_400_C": {"easiest direction": {"r²SCAN": -3.2, "PBEsol": -2.2, "RPBE": -1.5, "spread": 1.7}, "perfect crystal": {"r²SCAN": -26.2, "PBEsol": -24.1, "RPBE": -22.0, "spread": 4.2}}}}, "structures": {"of": "Si as an interstitial, or on a site beside an interstitial W atom, at the boundary, relaxed in r²SCAN", "cell_A": [[9.507, 0.0, 0.0], [4.7535, 9.2391, 0.0], [0.0, 0.0, 26.6667]], "boundary_at_z_A": 13.33, "symbols": "W W W W W W W W W W W W W W W W W W W W W W W W W W W W W W W W W W W W W W W W W W W W W W W W W W W W W W W W W W W W W W W W W W W W W W W W W W W W W W W W W W W W W W W W W W W W W W W W W W W W W W W W W W W W W W W W W W W W W W W W W W W W W W W W W W W W W W W W W W W W W W W W Si", "lowest_form_A": [[2.26, 0.27, 0.55], [0.64, 2.5, 0.75], [1.83, 4.76, 1.62], [0.3, 6.93, 1.96], [2.68, 2.31, 24.7], [1.04, 0.14, 25.05], [1.43, 7.12, 25.92], [-0.11, 4.89, 26.12], [5.43, 0.27, 0.55], [3.81, 2.5, 0.75], [5.0, 4.76, 1.62], [3.47, 6.93, 1.96], [5.85, 2.31, 24.7], [4.21, 0.14, 25.05], [4.6, 7.12, 25.92], [3.06, 4.89, 26.12], [8.6, 0.27, 0.55], [6.98, 2.5, 0.75], [8.17, 4.76, 1.62], [6.64, 6.93, 1.96], [9.02, 2.31, 24.7], [7.38, 0.14, 25.05], [7.77, 7.12, 25.92], [6.23, 4.89, 26.12], [-1.13, 9.08, 2.64], [2.01, 2.04, 3.08], [0.34, 4.18, 3.68], [1.93, 6.38, 4.2], [0.37, 8.54, 4.76], [0.36, 1.48, 5.28], [1.93, 3.64, 5.84], [0.34, 5.81, 6.35], [-1.24, 7.99, 6.91], [1.92, 0.92, 7.44], [0.32, 3.08, 8.0], [1.9, 5.25, 8.53], [0.35, 7.41, 9.05], [0.35, 0.38, 9.61], [1.86, 2.51, 10.22], [0.22, 4.68, 10.63], [-1.35, 6.91, 11.07], [0.47, 9.04, 11.65], [0.08, 2.03, 12.63], [1.63, 4.23, 12.79], [-0.54, 8.94, 13.92], [1.37, 6.78, 14.56], [-0.21, 4.53, 14.94], [1.31, 2.35, 15.33], [2.79, 0.22, 15.99], [-0.37, 7.24, 16.54], [1.27, 5.06, 17.09], [-0.32, 2.9, 17.57], [1.24, 0.72, 18.14], [1.24, 7.78, 18.69], [-0.34, 5.6, 19.23], [1.24, 3.42, 19.74], [2.8, 1.26, 20.3], [-0.37, 8.31, 20.84], [1.23, 6.14, 21.39], [-0.36, 3.96, 21.91], [1.19, 1.8, 22.46], [1.18, 8.83, 22.98], [-0.32, 6.68, 23.58], [1.28, 4.48, 24.03], [2.04, 9.08, 2.64], [5.18, 2.04, 3.08], [3.51, 4.18, 3.68], [5.09, 6.38, 4.2], [3.54, 8.54, 4.76], [3.53, 1.48, 5.28], [5.1, 3.64, 5.84], [3.51, 5.81, 6.35], [1.94, 7.98, 6.92], [5.1, 0.92, 7.45], [3.49, 3.08, 8.0], [5.06, 5.25, 8.53], [3.51, 7.41, 9.09], [3.52, 0.4, 9.58], [5.02, 2.51, 10.23], [3.4, 4.7, 10.66], [1.95, 6.87, 11.29], [3.65, 9.02, 11.68], [3.25, 2.06, 12.67], [4.78, 4.36, 12.79], [2.64, 9.0, 13.94], [4.32, 6.74, 14.23], [2.97, 4.52, 14.94], [4.48, 2.34, 15.32], [5.96, 0.22, 16.03], [2.86, 7.25, 16.58], [4.44, 5.06, 17.06], [2.84, 2.89, 17.57], [4.4, 0.72, 18.14], [4.42, 7.78, 18.69], [2.83, 5.6, 19.24], [4.41, 3.42, 19.74], [5.97, 1.26, 20.31], [2.8, 8.32, 20.84], [4.4, 6.14, 21.39], [2.81, 3.96, 21.91], [4.36, 1.8, 22.46], [4.35, 8.83, 22.98], [2.85, 6.68, 23.58], [4.45, 4.48, 24.03], [5.21, 9.08, 2.64], [8.35, 2.04, 3.08], [6.68, 4.18, 3.68], [8.26, 6.38, 4.2], [6.71, 8.54, 4.76], [6.7, 1.47, 5.28], [8.27, 3.63, 5.83], [6.68, 5.81, 6.34], [5.09, 7.98, 6.91], [8.26, 0.92, 7.45], [6.66, 3.08, 8.0], [8.23, 5.24, 8.49], [6.64, 7.42, 9.02], [6.69, 0.38, 9.61], [8.2, 2.5, 10.21], [6.55, 4.69, 10.64], [5.16, 6.85, 11.36], [6.8, 9.08, 11.66], [6.4, 2.02, 12.6], [7.91, 4.2, 12.78], [5.79, 8.93, 13.92], [7.51, 6.75, 14.32], [6.12, 4.53, 14.93], [7.65, 2.35, 15.33], [9.13, 0.22, 16.01], [5.98, 7.23, 16.5], [7.61, 5.07, 17.06], [6.02, 2.89, 17.58], [7.58, 0.73, 18.14], [7.57, 7.78, 18.67], [6.0, 5.6, 19.23], [7.58, 3.43, 19.74], [9.14, 1.26, 20.31], [5.97, 8.31, 20.83], [7.57, 6.14, 21.39], [5.98, 3.96, 21.91], [7.53, 1.8, 22.46], [7.52, 8.83, 22.98], [6.02, 6.68, 23.58], [7.62, 4.48, 24.03], [-0.01, 6.12, 12.81]], "top_of_the_easiest_route_A": [[2.26, 0.27, 0.55], [0.64, 2.5, 0.75], [1.83, 4.76, 1.62], [0.3, 6.93, 1.96], [2.68, 2.31, 24.7], [1.04, 0.14, 25.05], [1.43, 7.12, 25.92], [-0.11, 4.89, 26.12], [5.43, 0.27, 0.55], [3.81, 2.5, 0.75], [5.0, 4.76, 1.62], [3.47, 6.93, 1.96], [5.85, 2.31, 24.7], [4.21, 0.14, 25.05], [4.6, 7.12, 25.92], [3.06, 4.89, 26.12], [8.6, 0.27, 0.55], [6.98, 2.5, 0.75], [8.17, 4.76, 1.62], [6.64, 6.93, 1.96], [9.02, 2.31, 24.7], [7.38, 0.14, 25.05], [7.77, 7.12, 25.92], [6.23, 4.89, 26.12], [-1.1, 9.06, 2.64], [2.06, 2.02, 3.08], [0.4, 4.15, 3.68], [2.0, 6.34, 4.21], [0.45, 8.48, 4.76], [0.46, 1.41, 5.28], [2.03, 3.58, 5.83], [0.46, 5.75, 6.37], [-1.1, 7.9, 6.93], [2.07, 0.82, 7.43], [0.46, 2.98, 7.98], [2.05, 5.17, 8.54], [0.52, 7.29, 9.14], [0.54, 0.26, 9.6], [2.09, 2.38, 10.1], [0.47, 4.46, 10.67], [-0.93, 6.77, 11.41], [0.73, 8.87, 11.74], [-0.42, 2.12, 13.16], [1.96, 2.87, 12.85], [-0.69, 9.05, 13.91], [1.0, 6.96, 14.38], [-0.52, 4.7, 15.08], [1.08, 2.5, 15.47], [2.6, 0.32, 16.0], [-0.55, 7.37, 16.54], [1.1, 5.19, 17.08], [-0.5, 2.99, 17.62], [1.08, 0.82, 18.15], [1.09, 7.88, 18.67], [-0.48, 5.69, 19.24], [1.12, 3.5, 19.75], [2.7, 1.33, 20.3], [-0.47, 8.38, 20.83], [1.14, 6.2, 21.39], [-0.44, 4.01, 21.91], [1.12, 1.84, 22.46], [1.12, 8.87, 22.98], [-0.37, 6.71, 23.58], [1.25, 4.5, 24.02], [2.07, 9.06, 2.64], [5.23, 2.02, 3.08], [3.56, 4.15, 3.68], [5.17, 6.34, 4.21], [3.62, 8.49, 4.76], [3.63, 1.41, 5.27], [5.21, 3.58, 5.82], [3.62, 5.75, 6.36], [2.06, 7.9, 6.94], [5.24, 0.82, 7.42], [3.64, 2.98, 7.94], [5.23, 5.19, 8.5], [3.69, 7.31, 9.13], [3.74, 0.24, 9.58], [5.29, 2.42, 10.01], [3.61, 4.56, 10.55], [2.28, 6.68, 11.58], [3.85, 8.99, 11.72], [4.05, 1.85, 12.15], [4.62, 4.43, 12.82], [2.54, 9.04, 13.91], [4.16, 6.87, 14.21], [2.64, 4.71, 14.82], [4.22, 2.48, 15.21], [5.78, 0.35, 15.99], [2.64, 7.36, 16.51], [4.24, 5.18, 17.03], [2.68, 3.01, 17.57], [4.25, 0.82, 18.13], [4.26, 7.87, 18.67], [2.69, 5.69, 19.22], [4.28, 3.5, 19.74], [5.86, 1.32, 20.31], [2.7, 8.38, 20.83], [4.31, 6.2, 21.38], [2.74, 4.01, 21.91], [4.29, 1.84, 22.47], [4.29, 8.86, 22.98], [2.8, 6.71, 23.58], [4.42, 4.5, 24.02], [5.24, 9.06, 2.64], [8.4, 2.02, 3.08], [6.74, 4.15, 3.68], [8.34, 6.34, 4.21], [6.79, 8.48, 4.76], [6.8, 1.42, 5.27], [8.38, 3.58, 5.83], [6.8, 5.75, 6.36], [5.23, 7.9, 6.94], [8.41, 0.83, 7.45], [6.84, 2.99, 7.96], [8.41, 5.18, 8.54], [6.87, 7.32, 9.12], [6.89, 0.24, 9.62], [8.39, 2.4, 10.24], [6.72, 4.61, 10.58], [5.42, 6.81, 11.42], [7.04, 9.03, 11.72], [6.56, 2.07, 12.54], [7.63, 4.48, 12.9], [5.68, 9.09, 13.87], [7.3, 6.9, 14.27], [5.87, 4.67, 14.98], [7.41, 2.48, 15.42], [8.96, 0.33, 15.99], [5.79, 7.36, 16.49], [7.4, 5.19, 17.1], [5.83, 2.99, 17.58], [7.41, 0.82, 18.14], [7.42, 7.87, 18.68], [5.84, 5.69, 19.23], [7.44, 3.51, 19.75], [9.03, 1.32, 20.31], [5.87, 8.38, 20.84], [7.48, 6.2, 21.39], [5.9, 4.01, 21.91], [7.46, 1.84, 22.47], [7.46, 8.87, 22.98], [5.97, 6.71, 23.58], [7.59, 4.5, 24.02], [0.72, 5.01, 12.97]]}, "notes_on_the_results": {"doubts": ["For Si in place of W, with one W vacancy, at the boundary: its highest hop along [001] moves 4 atoms at once, by 7.2 Å in all, in a cell only 9.5 Å wide, so its barrier may depend on that width.", "For Si as an interstitial, or on a site beside an interstitial W atom, at the boundary: at its highest point along [001] the two sides have sheared by 0.4 Å, which one defect couldn't do to a wide boundary, so that barrier may depend on the cell's width.", "For Si as an interstitial, or on a site beside an interstitial W atom, at the boundary: at its highest point along [3-50] the two sides have sheared by 0.5 Å, which one defect couldn't do to a wide boundary, so that barrier may depend on the cell's width."]}, "run_times": ["search for forms and paths on the learned potential PET-MAD, 30 runs (127 to 145 atoms): 2 to 1,769 s each on 8 vCPUs (AMD EPYC, Intel Xeon).", "search for forms and paths on the learned potential PET-MAD, 2 runs (143 to 145 atoms): 3,982 to 5,639 s each on 16 vCPUs (AMD EPYC).", "force constants on the learned potential PET-MAD, from which DFT's optimiser starts, 20 runs (143 to 145 atoms): 29 to 190 s each on 8 vCPUs (AMD EPYC, Intel Xeon).", "r²SCAN relaxations of forms, paths and saddles in the DFT code, 30 runs (143 to 145 atoms): 10 to 162 s each on one H100.", "r²SCAN single point, with a search for lower electronic states, in the DFT code, 24 runs (127 to 145 atoms): 30 to 52 s each on one H100.", "PBEsol stresses of the perfect crystal, for its lattice, in the DFT code (1 atoms): 4 s on 16 vCPUs (AMD EPYC).", "PBEsol single point, with a search for lower electronic states, in the DFT code, 12 runs (127 to 145 atoms): 13 to 31 s each on one H100.", "RPBE stresses of the perfect crystal, for its lattice, in the DFT code (1 atoms): 5 s on 16 vCPUs (AMD EPYC).", "RPBE single point, with a search for lower electronic states, in the DFT code, 12 runs (127 to 145 atoms): 16 to 34 s each on one H100.", "r²SCAN single point, with a search for lower electronic states, in the DFT code, 2 runs (128 to 144 atoms): 241 to 3,100 s each on 16 vCPUs (AMD EPYC, Intel Xeon).", "PBEsol single point, with a search for lower electronic states, in the DFT code, 2 runs (128 to 144 atoms): 88 to 591 s each on 16 vCPUs (AMD EPYC, Intel Xeon).", "RPBE single point, with a search for lower electronic states, in the DFT code, 2 runs (128 to 144 atoms): 81 to 517 s each on 16 vCPUs (AMD EPYC, Intel Xeon).", "r²SCAN relaxations of forms, paths and saddles in the DFT code, 5 runs (127 to 128 atoms): 395 to 624 s each on 8 vCPUs (Intel Xeon)."]}